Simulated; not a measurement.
{"material": "I-42d CuInSe₂(101) on I4/mmm Ba₂ZrO₄(110)", "family": "junctions of semiconductors and insulators", "design": {"substrate": "Ba2ZrO4", "film": "CuInSe2", "fit": 1}, "method": "One abrupt interface between two stoichiometric slabs in vacuum, at 0 K, with the film strained to the substrate. Indices are on the axes of each space group's standard setting. Each crystal was relaxed beforehand in r²SCAN+rVV10 in VASP. The learned potential PET-MAD ranked its faces and endings, and with D3 chose the arrangement, and but for magnetic metals and some other magnets set the film's thinning and inner displacements and each slab's far face, which DFT holds as they are. r²SCAN+rVV10 in our DFT code (PAW, 480 eV, dipole correction) relaxed up to 6 Å on each side of the interface, and the same atoms of each slab alone, for up to three pairs of endings. The values are those of the pair with the highest work of separation less the cost of its two cuts, which is the potential's less what the bare slabs gain in DFT. Band edges are those of the unstrained bulk crystals in HSE06, plus any spin–orbit shift from r²SCAN in VASP, lined up by the atoms' potentials in each slab's middle, and followed to the interface along any field there.", "check_against_measurements": {"summary": "The valence offsets were compared with published measurements on 103 pairs, whatever face was measured, and the conduction offsets on 40, many of them derived from measured gaps. They were 0.91 and 0.93 eV off (root mean square). Half of the valence offsets were within 0.38 eV, but 19 missed by over 1 eV, and the worst by 3.9 eV. Sorted afterwards, those with a face that is said to be made neutral by a partly filled plane, or with a warning of a field, did no better than predicting no change, and those with a gap of over 6 eV were about 1.2 eV off. The work and the dipole are unchecked. About a fifth of the library was added after this comparison: most of its magnets, ordered alloys and semimetals, every crystal of over 24 atoms, and those with Pr, Nd or a noble gas.", "properties": {"valence offset": {"bar": "missed, with a mean error in a change of 0.92 eV, against a bar of 0.35 and 1.76 for predicting no change", "least_change_taken_as_resolved": "0.95 eV"}, "conduction offset": {"bar": "missed, with a mean error in a change of 0.70 eV, against a bar of 0.35 and 1.42 for predicting no change", "least_change_taken_as_resolved": "0.95 eV"}}}, "known_limit": "Our DFT code often warns that a k-mesh, which is shifted off Γ, lacks the crystal's symmetry. For 107 bulk crystals with that warning, the HSE06 gaps were within 0.1 eV of VASP's. Its effect on the slabs is untested.", "warnings": ["Nothing tests how far the two crystals would react in time, or whether this interface could be grown. Other faces, endings or oxygen contents can give very different values."], "caution": "Some of these results are doubtful; see the notes after them.", "substrate": {"formula": "Ba2ZrO4", "space_group": "I4/mmm", "lattice_lengths_A": [4.182, 4.182, 13.431], "face": "(110)", "cells_in_the_ending": 1, "outer_planes_before_relaxing": "O, Ba₂ZrO₂ at 1.5 Å, O₂ at 3.0 Å (the cut goes through a plane of O₂, and leaves it partly filled, with O)", "on_the_relaxed_bare_face": "each element's outermost atom lies at a depth of 0.0 Å for O, 1.1 Å for Zr and 1.1 Å for Ba", "hse06_gap_eV": 4.61, "r2scan_rvv10_gap_without_spin_orbit_coupling_eV": 3.61, "spin_orbit_coupling_included": true, "bare_ionisation_energy_eV": 6.24, "bare_electron_affinity_eV": 1.63}, "film": {"formula": "CuInSe2", "space_group": "I-42d", "lattice_lengths_A": [5.786, 5.786, 11.613], "face": "(101)", "cells_in_the_ending": 1, "outer_planes_before_relaxing": "Se, In at 0.8 Å, Se at 1.5 Å, In at 2.1 Å", "on_the_relaxed_bare_face": "each element's outermost atom lies at a depth of 0.0 Å for Se, 1.4 Å for In and 3.2 Å for Cu", "note": "The lattice lengths are the unstrained crystal's, and the bare levels the strained film's.", "hse06_gap_eV": 0.74, "r2scan_rvv10_gap_without_spin_orbit_coupling_eV": 0.03, "spin_orbit_coupling_included": true, "bare_ionisation_energy_eV": 5.68, "bare_electron_affinity_eV": 4.93}, "fit": "1 cell of CuInSe₂(101) on 1 of Ba₂ZrO₄(110), with [010] along [1-10], in 39.7 Å² and 89 atoms; the film is strained by +3.5% and +2.2% in the plane and −2.7% along its normal", "values": {"valence_offset_eV": 1.78, "conduction_offset_eV": -2.09, "work_of_separation_J_per_m2": 1.09, "shortest_distance_across_A": 2.06, "interface_dipole_eV": 1.21, "alignment": "straddling (type I), with the lower conduction edge in CuInSe₂ and the higher valence edge in CuInSe₂"}, "standard_errors": {}, "definitions": {"valence_offset_eV": "The film's valence edge less the substrate's.", "conduction_offset_eV": "The film's conduction edge less the substrate's.", "work_of_separation_J_per_m2": "The energy to part the interface into two relaxed slabs, with the film still strained.", "shortest_distance_across_A": "The shortest distance between an atom of the substrate and one of the film.", "interface_dipole_eV": "How far joining raises the film's levels against the substrate's, from where a common vacuum level puts them."}, "search": ["the learned potential PET-MAD, with D3's dispersion, relaxed 32 placings of 2 pairs of endings, and has a work of separation of 1.11 J/m² for this one", "Ba₂ZrO₄ ends, before relaxing and in one cell of its face, in O, Ba₂ZrO₂ at 1.5 Å, O₂ at 3.0 Å (the cut goes through a plane of O₂, and leaves it partly filled, with O)", "CuInSe₂ ends, before relaxing and in one cell of its face, in Se, In at 0.8 Å, Se at 1.5 Å, In at 2.1 Å"], "other_endings": ["in the same DFT with CuInSe₂ ending in Cu, Se at 0.6 Å, Cu at 1.3 Å, Se at 1.8 Å, which ranks 0.29 J/m² behind: valence offset +2.23 eV, conduction offset −1.63 eV, dipole +1.57 eV and work of separation 0.80 J/m², with a bare ionisation energy of 5.58 eV for CuInSe₂ and Cu–O nearest across (its joined cell's furthest atom, of Cu, moved 0.49 Å; less sure, for a rearranged bare slab)"], "bonding": "shortest distance across 2.06 Å (In–O, the film's atom first); contacts within 1.17 times their covalent radii and 0.7 Å of both atoms' shortest: In–O 2.5 per nm² at 2.06 Å, Se–Zr 2.5 per nm² at 3.04 Å, Se–Ba 5.0 per nm² at 3.15–3.71 Å", "structure": {"cell_A": [[5.914, 0.0, 0.0], [-2.957, 6.715, 0.0], [0.0, 0.0, 60.48]], "symbols": "O Ba Ba Zr O O O O Ba Ba Zr O O O O Ba Ba Zr O O O O Ba Ba Zr O O O O Ba Ba Zr O O O O Ba Ba Zr O O O O Ba Ba Zr O O O Cu Se Cu Se In Se In Se Cu Se Cu Se In Se In Se Cu Se Cu Se In Se In Se Cu Se Cu Se In Se In Se Cu Se Cu Se In Se In Se", "substrate_atoms": 49, "positions_from_the_learned_potential_A": [[3.99, 0.0, 7.56], [-0.13, 4.67, 8.63], [2.83, 2.06, 8.64], [5.64, 0.0, 8.6], [0.18, 2.02, 8.59], [3.14, 4.7, 8.58], [1.61, 0.0, 9.98], [1.64, 6.71, 10.28], [2.97, 4.74, 11.6], [0.01, 1.98, 11.6], [-0.03, 6.72, 11.55], [2.96, 2.13, 11.54], [-0.0, 4.59, 11.54], [4.44, 0.0, 13.06], [1.48, 0.0, 13.06], [-0.0, 4.73, 14.54], [2.96, 1.98, 14.54], [0.0, 0.0, 14.54], [0.0, 2.12, 14.54], [2.96, 4.6, 14.54], [1.48, 0.0, 16.02], [4.44, 0.0, 16.02], [2.96, 4.73, 17.5], [0.0, 1.98, 17.5], [2.96, 0.0, 17.5], [2.96, 2.12, 17.5], [-0.0, 4.6, 17.5], [4.44, 0.0, 18.97], [1.48, 0.0, 18.97], [-0.0, 4.73, 20.45], [2.96, 1.98, 20.45], [0.0, 0.0, 20.45], [-0.0, 2.12, 20.45], [2.96, 4.6, 20.45], [1.48, 0.0, 21.93], [4.44, 0.0, 21.93], [2.99, 4.74, 23.38], [0.01, 1.98, 23.37], [2.95, 0.01, 23.43], [2.98, 2.12, 23.38], [-0.06, 4.61, 23.41], [1.57, 6.63, 24.81], [1.64, 0.09, 25.06], [-0.02, 4.63, 26.28], [3.09, 2.13, 26.25], [5.82, 0.02, 26.36], [-0.15, 2.08, 26.04], [3.17, 4.7, 26.14], [1.29, 6.52, 27.66], [3.4, 4.59, 52.18], [1.76, 5.98, 52.92], [0.21, 0.44, 51.56], [-0.92, 3.12, 51.48], [0.5, 5.26, 50.8], [1.87, 0.52, 49.97], [3.41, 2.62, 49.46], [1.9, 4.6, 48.65], [-2.59, 6.5, 48.19], [5.02, 1.79, 47.56], [0.37, 3.79, 46.94], [-1.04, 5.74, 46.47], [3.34, 1.11, 45.66], [1.74, 3.12, 45.04], [3.34, 5.14, 44.43], [4.87, 0.51, 43.62], [0.37, 2.45, 43.15], [-0.89, 4.46, 42.52], [0.37, 6.47, 41.9], [1.91, 1.7, 41.43], [3.34, 3.78, 40.62], [1.74, 5.8, 40.01], [0.39, 1.09, 39.39], [-1.04, 3.18, 38.58], [0.37, 5.12, 38.11], [2.07, 0.42, 37.49], [3.33, 2.42, 36.86], [1.91, 4.37, 36.39], [-2.57, 6.45, 35.58], [4.7, 1.75, 34.97], [0.39, 3.76, 34.35], [-1.11, 5.76, 33.52], [3.22, 1.01, 33.18], [2.04, 3.0, 32.44], [3.41, 4.9, 31.68], [4.83, 0.13, 31.56], [0.22, 2.25, 30.72], [-1.16, 4.22, 29.75], [0.41, 6.36, 29.52], [1.43, 1.16, 28.72]], "relaxed_positions_A": [[3.99, 0.0, 7.56], [-0.13, 4.67, 8.63], [2.83, 2.06, 8.64], [5.64, 0.0, 8.6], [0.18, 2.02, 8.59], [3.14, 4.7, 8.58], [1.61, 0.0, 9.98], [1.64, 6.71, 10.28], [2.97, 4.74, 11.6], [0.01, 1.98, 11.6], [-0.03, 6.72, 11.55], [2.96, 2.13, 11.54], [-0.0, 4.59, 11.54], [4.44, 0.0, 13.06], [1.48, 0.0, 13.06], [0.0, 4.73, 14.54], [2.96, 1.98, 14.54], [0.0, 0.0, 14.54], [0.0, 2.12, 14.54], [2.96, 4.6, 14.54], [1.48, 0.0, 16.02], [4.44, 0.0, 16.02], [2.96, 4.73, 17.5], [0.0, 1.98, 17.5], [2.96, 0.0, 17.5], [2.96, 2.12, 17.5], [0.0, 4.6, 17.5], [4.44, 0.0, 18.97], [1.48, 0.0, 18.97], [0.0, 4.73, 20.45], [2.96, 1.98, 20.45], [0.0, 0.0, 20.45], [0.0, 2.12, 20.45], [2.96, 4.6, 20.45], [1.48, 0.0, 21.93], [4.44, 0.0, 21.93], [2.98, 4.74, 23.37], [0.01, 1.98, 23.37], [2.95, 0.01, 23.42], [2.98, 2.12, 23.38], [-0.05, 4.61, 23.41], [1.57, 6.65, 24.81], [1.65, 0.08, 25.06], [-0.01, 4.64, 26.27], [3.09, 2.13, 26.23], [5.83, 0.02, 26.34], [-0.14, 2.08, 26.02], [3.16, 4.7, 26.12], [1.31, 6.53, 27.66], [3.38, 4.56, 52.19], [1.75, 5.95, 52.94], [0.2, 0.41, 51.57], [-0.94, 3.09, 51.5], [0.48, 5.24, 50.81], [1.85, 0.5, 49.98], [3.39, 2.59, 49.48], [1.88, 4.58, 48.66], [-2.6, 6.47, 48.2], [5.01, 1.76, 47.58], [0.36, 3.77, 46.95], [-1.06, 5.71, 46.48], [3.33, 1.08, 45.68], [1.72, 3.1, 45.06], [3.33, 5.11, 44.44], [4.86, 0.48, 43.64], [0.36, 2.43, 43.17], [-0.9, 4.43, 42.54], [0.36, 6.44, 41.91], [1.9, 1.67, 41.44], [3.33, 3.76, 40.64], [1.72, 5.77, 40.02], [0.37, 1.07, 39.4], [-1.06, 3.15, 38.6], [0.36, 5.1, 38.13], [2.05, 0.39, 37.5], [3.31, 2.39, 36.88], [1.9, 4.34, 36.41], [-2.59, 6.43, 35.6], [4.68, 1.72, 34.98], [0.37, 3.74, 34.36], [-1.11, 5.74, 33.54], [3.22, 0.99, 33.17], [2.04, 2.98, 32.45], [3.4, 4.89, 31.7], [4.84, 0.14, 31.56], [0.23, 2.26, 30.71], [-1.16, 4.24, 29.77], [0.42, 6.37, 29.51], [1.43, 1.16, 28.72]], "largest_force_eV_per_A": 0.048}, "notes_on_the_results": {"warnings": ["Ba₂ZrO₄'s bare levels, and so the dipole, are those of its partly filled plane, and may be far from a real surface's. So may the line-up, where the crystals hardly bond.", "r²SCAN all but closes CuInSe₂'s gap, so its edges are less sure."]}, "run_times": ["structure search with the learned potential PET-MAD and D3 (89 atoms): 219 s on 16 vCPUs (AMD EPYC).", "r²SCAN+rVV10 potentials and edges of a bulk crystal in our DFT code, 2 runs (7 to 8 atoms): 8 to 10 s each on 16 vCPUs (AMD EPYC).", "HSE06 band edges of a bulk crystal in our DFT code, 2 runs (7 to 8 atoms): 9 to 13 s each on 16 vCPUs (AMD EPYC).", "r²SCAN+rVV10 relaxation of a slab in our DFT code, 5 runs (40 to 89 atoms): 40 to 483 s each on 16 vCPUs (AMD EPYC, Intel Xeon).", "r²SCAN+rVV10 single point of a slab in our DFT code, 5 runs (40 to 89 atoms): 28 to 216 s each on 16 vCPUs (AMD EPYC, Intel Xeon)."]}